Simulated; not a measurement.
{"capacitor": "A film of polar (Pca2₁) Hf₀.₅Zr₀.₅O₂ (111), 6 cation planes thick, at the polar bulk's lattice, between Ru(0001) electrodes, polarised upwards, with one added O atom in the top electrode", "model": "It's a periodic stack at 0 K, which starts as one domain with abrupt, coherent interfaces, though the search may move their outermost anions. One slab of the electrode joins the film's top to the next image's bottom, which shorts the capacitor. The cell's area is 45.3 Å², each plane has 4 of the film's cations, and the electrodes are strained onto it. The alloy is one ordered arrangement, with the same composition in every layer, so its gap can differ from a random alloy's. Unless a change is named, the film starts stoichiometric, with each face ending in a whole plane of O, one for each outermost cation. Its polar axis is at about 55° to its normal. Polarisation is counted from the cubic fluorite's, with every O kept between its two planes of cations.", "method": "Plane-wave PAW DFT in VASP 6.6.1 at 520 eV, with 4 irreducible k-points, Gaussian smearing of 0.15 eV and no spin. For each face the learned potential PET-MAD proposed structures, from a basin-hopping search of the registry and the outermost atoms' places, at one orientation of the electrode. Where it found several low ones, they were ranked by three DFT steps each, in a film of 4 cation planes whose middle was held as in the bulk. The whole stack's atoms and its third cell vector were then relaxed in r²SCAN+rVV10, with PET-MAD proposing the steps. Every other method is a single point on that structure. In that relaxed stack PET-MAD tried 24 places for the atom. After three DFT steps its best starts had 0.00 eV and 1.30 eV (where the defect left its sort of site) over the one that was relaxed in r²SCAN+rVV10, as a neutral cell. The defect repeats every 45 Å² (2.2×10¹⁴ cm⁻²), with its nearest image 7.1 Å away. A defect can trade electrons with the electrodes, and a charged one is then a sheet of charge, which can cost more than a dilute one would. The O comes from O₂ at 0 K, with no zero-point energy or correction of the molecule's binding. Where atoms took each other's sites, the defect is given where it ended. The bands' shifts are those of the electrostatic potential at the cations. A barrier is the distance from the Fermi level to the film's band edge, extrapolated to its outermost cations along the straight line of the electrostatic potential at its middle's atoms, whose slope is the field. In a polar (001) fluorite that line is fitted with a tail from each face, which falls to 31% a plane, so its field is the one that the middle would have without the faces' distortions. r²SCAN+rVV10's edges are those of a crystal that repeats the film's middle, on a Γ-centred mesh and without spin–orbit coupling. A layer's offset is null where it lacks a fifth or more of the bulk's anions.", "known_errors": "These energies have no measured values to be checked against. Faces of nearly the same energy can have very different barriers, and the search can miss a lower one. Between HfO₂, Hf₀.₅Zr₀.₅O₂ and ZrO₂ on one electrode, beyond the usual shift between those films, 30% of the barriers differed by over 0.25 eV (14% of their mean), and the worst by 2.5 eV, which can reverse the change on switching. So such a difference may come from the face that was found, and not from the film or electrode.", "numerical_checks": "The relaxation took 5 DFT points, and left a largest force of 0.014 eV/Å. A single point with spin ended with no moment over 0.05 µB.", "the_film's_bulk": {"lattice": "stress-free", "atoms_in_its_cell": 12, "that_cell's_r²SCAN+rVV10_edges_A": [5.245, 5.035, 5.057], "angles_deg": [90.0, 90.0, 90.0], "gaps_eV": {"r²SCAN+rVV10": 4.59, "PBEsol": 4.03, "LDA": 3.97, "RPBE": 4.14, "TASK": 5.33, "HSE06": 5.75}, "the_polar_phase's_r²SCAN+rVV10_polarisation_across_the_film_uC_per_cm2": 31.9, "its_PBEsol_optical_permittivity": 5.31}, "the_electrodes": {"crystal": "hcp Ru", "face": "Ru(0001)", "r²SCAN+rVV10_bulk_a_b_c_A": [2.699, 2.699, 4.255], "principal_strains_to_fit_the_film_percent": [2.6, -0.1], "atomic_planes": 6, "atoms_in_its_first_plane": {"Ru": 7}}, "energy_to_make_it_eV": {"r²SCAN+rVV10": 0.01, "PBEsol": 0.1, "LDA": -0.39, "RPBE": 0.57, "the_methods_agree_in_sign": "no", "PBEsol_on_a_finer_k-mesh": 0.08}, "without_the_defect": {"outcome": "It stays polar, with 109% of the bulk's polarisation across its middle.", "r²SCAN+rVV10_barriers_at_the_bottom_and_top_eV": {"for_electrons": [1.82, 2.02], "for_holes": [2.77, 2.56]}, "r²SCAN+rVV10_upward_field_MV_per_cm": 1.4}, "r²SCAN+rVV10_surroundings": {"the_moved_or_added_atom": {"height_above_the_bottom_cation_plane_A": 18.94, "its_nearest_atoms_A": "Ru 1.91; Ru 1.94; Ru 1.96; Ru 1.96; Ru 2.97; Ru 2.97; Ru 2.98; Ru 3.00", "Bader_charge_e": -0.89, "depth_past_the_electrode's_first_plane_of_metal_A": 1.32}, "electrons_that_the_electrode's_own_atoms_gain_at_the_bottom_and_top_by_Bader": [0.0, -0.87], "cation_planes_from_the_bottom": {"height_A": [0.0, 2.96, 5.91, 8.86, 11.81, 14.75], "cations'_offset_above_their_layer's_anions_A": [0.15, 0.18, 0.18, 0.18, 0.17, 0.22], "that_offset_in_the_bulk_A": [0.17, 0.17, 0.17, 0.17, 0.17, 0.17], "states_at_the_Fermi_level_per_eV_and_cation": [0.089, 0.0052, 0.00026, 0.00029, 0.0054, 0.11], "cations'_mean_Bader_charge_e": [2.57, 2.67, 2.67, 2.67, 2.67, 2.53], "that_offset_without_the_defect_A": [0.16, 0.19, 0.18, 0.18, 0.18, 0.23], "the_defect's_shift_of_the_bands_against_the_Fermi_level_eV": [0.0, -0.02, -0.04, -0.06, -0.06, -0.06]}}, "r²SCAN+rVV10_structure": {"formula": "O49Hf12Zr12Ru42", "cell_A": [[-3.486, 6.227, 0.0], [-7.27, 0.0, 0.0], [1.597, 1.404, 31.093]], "only_these_atoms_are_printed": "those within 4.5 Å of the defect", "atoms_x_y_z_A": "Hf -4.86 1.40 14.81; O -6.55 0.12 15.09; O -5.02 3.42 15.60; Ru -6.10 0.34 17.05; Ru -3.14 1.41 17.68; Ru -5.29 3.24 17.68; Ru -7.33 4.94 17.68; Ru -7.89 2.30 17.73; Ru -4.76 5.78 17.73; Ru -2.63 4.06 17.77; O -5.85 0.52 18.94; Ru -6.27 6.11 19.77; Ru -6.82 3.47 19.77; Ru -4.24 4.35 19.78; Ru -2.17 2.56 19.82; Ru -4.70 1.79 19.84; Ru -7.55 0.80 19.89; Ru -8.85 5.12 19.91; Ru -5.28 3.18 21.93; Ru -5.86 0.51 21.94; Ru -4.73 5.83 21.94; Ru -7.30 4.93 21.94; Ru -3.24 1.38 21.95; Ru -7.90 2.30 21.95; Ru -2.69 4.04 21.95"}, "run_times": ["r²SCAN+rVV10 relaxation of the film's bulk crystal in VASP (12 atoms): 830 s on 32 vCPUs (AMD EPYC).", "r²SCAN+rVV10, PBEsol, LDA, RPBE, TASK band edges of the film's bulk crystal in VASP (12 atoms): 117 s on 32 vCPUs (AMD EPYC).", "HSE06 band edges of the film's bulk crystal in VASP (12 atoms): 3,415 s on 32 vCPUs (AMD EPYC).", "r²SCAN+rVV10 Berry phases and PBEsol optical permittivity of the film's bulk crystal in VASP (12 atoms): 938 s on 32 vCPUs (AMD EPYC).", "r²SCAN+rVV10 relaxation of an electrode's bulk crystal in VASP (2 atoms): 217 s on 16 vCPUs (AMD EPYC).", "r²SCAN+rVV10 relaxation and single points of a molecule in VASP (2 atoms): 313 s on 16 vCPUs (AMD EPYC).", "search for an interface's structure with the learned potential PET-MAD, 2 runs (78 atoms): 348 to 415 s each on 32 vCPUs (AMD EPYC).", "first relaxation of a capacitor with the learned potential PET-MAD, 5 runs (90 to 114 atoms): 17 to 27 s each on 8 vCPUs (AMD EPYC, Intel Xeon).", "r²SCAN+rVV10 relaxation of a capacitor in VASP, with steps from PET-MAD, 8 runs (90 to 115 atoms): 1,007 to 2,734 s each on 32 vCPUs (AMD EPYC, Intel Xeon).", "search for a defect's site with the learned potential PET-MAD (114 atoms): 79 s on 32 vCPUs (Intel Xeon).", "r²SCAN+rVV10 single point of a capacitor in VASP, with Bader charges by critic2, 2 runs (114 to 115 atoms): 701 to 1,010 s each on 32 vCPUs (Intel Xeon).", "PBEsol, LDA, RPBE single points of a capacitor in VASP, 2 runs (114 to 115 atoms): 815 to 1,447 s each on 32 vCPUs (AMD EPYC).", "PBEsol single point of a capacitor in VASP, 2 runs (114 to 115 atoms): 864 to 1,480 s each on 32 vCPUs (AMD EPYC).", "r²SCAN+rVV10 single point of a capacitor with spin in VASP, 2 runs (114 to 115 atoms): 1,820 to 1,922 s each on 32 vCPUs (AMD EPYC, Intel Xeon).", "TASK single point of a capacitor in VASP (114 atoms): 727 s on 32 vCPUs (Intel Xeon).", "r²SCAN+rVV10 band edges and Berry phase of a crystal that repeats the film's middle in VASP (12 atoms): 73 s on 32 vCPUs (AMD EPYC)."]}